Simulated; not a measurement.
{"material": "P6₃/mmc Pt₂B(0001) on I4₁/a CaZnF₄(101)", "family": "metals on semiconductors and insulators", "design": {"substrate": "CaZnF4", "film": "Pt2B", "fit": 1}, "method": "One abrupt interface between two stoichiometric slabs in vacuum, at 0 K, with the film strained to the substrate. Indices are on the axes of each space group's standard setting. Each crystal was relaxed beforehand in r²SCAN+rVV10 in VASP. The learned potential PET-MAD ranked its faces and endings, and with D3 chose the arrangement, and but for magnetic metals and some other magnets set the film's thinning and inner displacements and each slab's far face, which DFT holds as they are. r²SCAN+rVV10 in our DFT code (PAW, 480 eV, dipole correction) relaxed up to 6 Å on each side of the interface, and the same atoms of each slab alone, for up to three pairs of endings. The values are those of the pair with the highest work of separation less the cost of its two cuts, which is the potential's less what the bare slabs gain in DFT. Band edges are those of the unstrained bulk crystals in HSE06, plus any spin–orbit shift from r²SCAN in VASP, lined up by the atoms' potentials in each slab's middle, and followed to the interface along any field there.", "check_against_measurements": {"summary": "The barriers were compared with published measurements on 249 pairs, whatever face was measured and with a pair's two barriers related by its measured gap, and were 0.45 eV off for electrons and 0.53 for holes (root mean square), with the largest misses on wide gaps. Their differences between two substrates under one metal beat predicting none, though for electrons only narrowly without the gaps of over 5 eV, but those between two metals on one substrate didn't: they were 0.44 eV off against 0.38, though 70% of those measured at 0.2 eV or more had the right sign. The works were compared with those of 62 pairs, mostly from liquid drops on ceramics or glass and then raised by 28% (the median by which the solid metals' calculated surface energies exceed their liquids' measured surface tensions), and were 0.76 J/m² too high on average, most of all on nitrides, SiC and diamond, and their differences were worse than predicting none (1.04 against 0.54 J/m²). The dipole is unchecked. Where two metals' barriers were calculated to differ by 0.65 eV or more, the measured difference was typically a third of that, so a ranking of metals is the calculation's, and may not hold in real contacts. The 25 electron barriers that were calculated at 0.6 eV or less, with 1.5 eV or more for holes, were 0.5 eV too low on average. About a fifth of the library was added after this comparison: most of its magnets, ordered alloys and semimetals, every crystal of over 24 atoms, and those with Pr, Nd or a noble gas. Eleven electron barriers with those metals, seven of them Cr's, were then 0.77 eV off, or 0.43 without Cr on BN, which was 2.2 eV too low. Three more were stopped unfinished.", "properties": {"electron barrier": {"bar": "missed, with an error in a change of substrate of 0.63 eV, against a bar of 0.40 and 1.31 for predicting no change", "least_change_taken_as_resolved": "0.65 eV"}, "hole barrier": {"bar": "missed, with an error in a change of substrate of 0.80 eV, against a bar of 0.40 and 1.71 for predicting no change", "least_change_taken_as_resolved": "0.8 eV"}}, "failed": {"a barrier's change between two metals on one substrate": "an error of 0.44 eV, against a bar of 0.40 and 0.38 for predicting no change", "work of separation": "an error in a change of 1.04 J/m², against a bar of 0.45 and 0.54 for predicting no change"}}, "known_limit": "Against measurements of liquid metals on crystals with a gap, this method's works of separation did worse than predicting no change. They are those of ideal, clean faces, and can be many times the measured ones, above all on diamond, SiC and nitrides. Our DFT code often warns that a k-mesh, which is shifted off Γ, lacks the crystal's symmetry. For 107 bulk crystals with that warning, the HSE06 gaps were within 0.1 eV of VASP's. Its effect on the slabs is untested.", "warnings": ["Nothing tests how far the two crystals would react in time, or whether this interface could be grown. Other faces, endings or oxygen contents can give very different values."], "substrate": {"formula": "CaZnF4", "space_group": "I4_1/a", "lattice_lengths_A": [5.239, 5.239, 10.921], "face": "(101)", "cells_in_the_ending": 1, "outer_planes_before_relaxing": "F, Zn at 0.4 Å, F at 0.9 Å, F at 1.2 Å", "on_the_relaxed_bare_face": "each element's outermost atom lies at a depth of 0.0 Å for F, 0.8 Å for Zn and 1.4 Å for Ca", "hse06_gap_eV": 7.82, "r2scan_rvv10_gap_without_spin_orbit_coupling_eV": 6.02, "spin_orbit_coupling_included": true, "bare_ionisation_energy_eV": 10.13, "bare_electron_affinity_eV": 2.31}, "film": {"formula": "Pt2B", "space_group": "P6_3/mmc", "lattice_lengths_A": [2.923, 2.923, 10.326], "face": "(0001)", "cells_in_the_ending": 1, "outer_planes_before_relaxing": "Pt, B at 1.4 Å, Pt at 2.8 Å", "on_the_relaxed_bare_face": "each element's outermost atom lies at a depth of 0.0 Å for Pt and 1.3 Å for B", "note": "The lattice lengths are the unstrained crystal's, and the bare levels the strained film's.", "bare_work_function_eV": 5.33}, "fit": "8 cells of Pt₂B(0001) on 2 of CaZnF₄(101), with [1-100] along [010], in 63.5 Å² and 168 atoms; the film is strained by +3.6% and +3.5% in the plane and −2.9% along its normal", "values": {"electron_barrier_eV": 3.15, "hole_barrier_eV": 4.67, "work_of_separation_J_per_m2": 1.1, "shortest_distance_across_A": 2.07, "interface_dipole_eV": -0.13}, "standard_errors": {}, "definitions": {"electron_barrier_eV": "The substrate's conduction edge less the Fermi level.", "hole_barrier_eV": "The Fermi level less the substrate's valence edge.", "work_of_separation_J_per_m2": "The energy to part the interface into two relaxed slabs, with the film still strained.", "shortest_distance_across_A": "The shortest distance between an atom of the substrate and one of the film.", "interface_dipole_eV": "How far joining raises the film's levels against the substrate's, from where a common vacuum level puts them."}, "search": ["the learned potential PET-MAD, with D3's dispersion, relaxed 32 placings of 2 pairs of endings, and has a work of separation of 1.01 J/m² for this one", "CaZnF₄ ends, before relaxing and in one cell of its face, in F, Zn at 0.4 Å, F at 0.9 Å, F at 1.2 Å", "Pt₂B ends, before relaxing and in one cell of its face, in Pt, B at 1.4 Å, Pt at 2.8 Å"], "other_endings": ["in the same DFT with CaZnF₄ ending in CaF, F at 0.5 Å, F at 0.8 Å, Zn at 1.3 Å, which ranks 0.11 J/m² behind: electron barrier 3.59 eV, hole barrier 4.23 eV, dipole +1.01 eV and work of separation 1.05 J/m², with a bare ionisation energy of 8.54 eV for CaZnF₄ and Pt–F nearest across (its joined cell's furthest atom, of Pt, moved 1.49 Å; less sure, for a rearranged joined cell)"], "bonding": "shortest distance across 2.07 Å (Pt–F, the film's atom first); contacts within 1.17 times their covalent radii and 0.7 Å of both atoms' shortest: Pt–F 1.6 per nm² at 2.07 Å, Pt–Zn 7.9 per nm² at 2.51–2.83 Å", "structure": {"cell_A": [[5.239, 0.0, 0.0], [0.0, 12.113, 0.0], [0.0, 0.0, 46.08]], "symbols": "F Zn F F Ca F F Ca F F Zn F F Zn F F Ca F F Ca F F Zn F F Zn F F Ca F F Ca F F Zn F F Zn F F Ca F F Ca F F Zn F F Zn F F Ca F F Ca F F Zn F F Zn F F Ca F F Ca F F Zn F F Zn F F Ca F F Ca F F Zn F F Zn F F Ca F F Ca F F Zn F Pt B Pt Pt B Pt Pt B Pt Pt B Pt Pt B Pt Pt B Pt Pt B Pt Pt B Pt Pt B Pt Pt B Pt Pt B Pt Pt B Pt Pt B Pt Pt B Pt Pt B Pt Pt B Pt Pt B Pt Pt B Pt Pt B Pt Pt B Pt Pt B Pt Pt B Pt Pt B Pt Pt B Pt", "substrate_atoms": 96, "positions_from_the_learned_potential_A": [[0.77, 0.3, 6.6], [5.03, 1.7, 7.4], [3.69, 3.23, 7.45], [0.92, 3.27, 7.66], [4.73, 5.13, 8.0], [3.45, 0.83, 8.13], [0.85, 0.86, 9.16], [2.38, 2.66, 9.25], [1.12, 4.82, 9.82], [3.79, 4.35, 10.04], [4.97, 0.07, 10.58], [3.78, 1.61, 10.79], [1.25, 2.66, 11.24], [5.15, 4.04, 11.49], [0.95, 0.07, 12.07], [0.95, 5.47, 12.39], [2.62, 1.52, 12.78], [3.89, 3.5, 12.9], [1.35, 3.14, 13.85], [2.62, 5.12, 13.97], [4.28, 1.17, 14.36], [1.66, 0.51, 14.68], [0.0, 2.66, 15.15], [3.89, 3.97, 15.58], [1.35, 4.94, 15.9], [2.62, 0.2, 16.33], [0.95, 2.34, 16.79], [3.57, 1.68, 17.11], [2.62, 3.79, 17.51], [3.89, 5.76, 17.62], [1.35, 5.41, 18.58], [0.0, 1.33, 18.69], [4.28, 3.44, 19.09], [1.66, 2.78, 19.4], [0.02, 4.9, 19.87], [1.22, 0.15, 20.3], [3.94, 1.15, 20.65], [2.62, 2.47, 21.04], [0.94, 4.69, 21.59], [3.55, 3.91, 21.91], [5.21, 12.11, 22.24], [1.14, 2.02, 22.17], [4.0, 1.67, 23.46], [0.06, 3.58, 23.4], [4.32, 5.64, 23.81], [1.58, 5.15, 24.44], [2.94, 0.62, 24.7], [1.42, 2.28, 24.75], [3.39, 6.35, 6.6], [2.41, 7.75, 7.4], [1.07, 9.29, 7.45], [3.54, 9.33, 7.66], [2.11, 11.19, 8.0], [0.83, 6.88, 8.13], [3.47, 6.92, 9.16], [5.0, 8.72, 9.25], [3.74, 10.87, 9.82], [1.17, 10.41, 10.04], [2.35, 6.12, 10.58], [1.16, 7.67, 10.79], [3.87, 8.72, 11.24], [2.53, 10.09, 11.49], [3.57, 6.13, 12.07], [3.57, 11.52, 12.39], [0.0, 7.58, 12.78], [1.27, 9.55, 12.9], [3.97, 9.2, 13.85], [0.0, 11.17, 13.97], [1.66, 7.23, 14.36], [4.28, 6.57, 14.68], [2.62, 8.71, 15.15], [1.27, 10.03, 15.58], [3.97, 10.99, 15.9], [0.0, 6.25, 16.33], [3.57, 8.4, 16.79], [0.95, 7.74, 17.11], [0.0, 9.85, 17.51], [1.27, 11.82, 17.62], [3.97, 11.47, 18.58], [2.62, 7.38, 18.69], [1.66, 9.5, 19.09], [4.28, 8.83, 19.4], [2.59, 11.01, 19.82], [3.92, 6.22, 20.34], [1.41, 7.23, 20.67], [5.22, 8.48, 21.03], [3.54, 10.68, 21.47], [0.88, 9.97, 21.85], [2.67, 6.06, 22.28], [3.9, 8.03, 22.37], [1.32, 7.68, 23.35], [2.61, 9.66, 23.28], [1.62, 11.7, 23.76], [4.16, 11.12, 24.1], [0.31, 6.86, 24.72], [3.22, 8.63, 25.21], [1.55, 11.43, 39.48], [2.42, 0.84, 38.22], [1.55, 11.45, 36.8], [2.42, 0.85, 34.51], [1.55, 11.45, 33.16], [2.42, 0.85, 31.82], [1.52, 11.33, 29.56], [2.51, 0.76, 28.36], [1.65, 11.58, 26.89], [1.55, 2.35, 39.48], [2.42, 3.87, 38.22], [1.55, 2.36, 36.8], [2.42, 3.88, 34.51], [1.55, 2.36, 33.16], [2.42, 3.88, 31.82], [1.64, 2.35, 29.43], [2.47, 3.88, 28.17], [1.47, 2.39, 26.81], [4.17, 0.83, 39.48], [5.04, 2.36, 38.22], [4.17, 0.85, 36.8], [5.04, 2.36, 34.51], [4.17, 0.85, 33.16], [5.04, 2.36, 31.82], [4.29, 0.76, 29.59], [5.04, 2.39, 28.31], [4.09, 0.94, 26.93], [1.55, 5.38, 39.48], [2.42, 6.9, 38.22], [1.55, 5.39, 36.8], [2.42, 6.9, 34.51], [1.55, 5.39, 33.16], [2.42, 6.9, 31.82], [1.52, 5.46, 29.42], [2.43, 6.94, 28.11], [1.64, 5.34, 26.77], [4.17, 3.86, 39.48], [5.04, 5.38, 38.22], [4.17, 3.88, 36.8], [5.04, 5.39, 34.51], [4.17, 3.88, 33.16], [5.04, 5.39, 31.82], [4.19, 3.94, 29.59], [5.03, 5.37, 28.14], [4.19, 3.82, 26.89], [1.55, 8.4, 39.48], [2.42, 9.93, 38.22], [1.55, 8.42, 36.8], [2.42, 9.93, 34.51], [1.55, 8.42, 33.16], [2.42, 9.93, 31.82], [1.51, 8.43, 29.52], [2.4, 9.93, 28.05], [1.45, 8.38, 26.83], [4.17, 6.89, 39.48], [5.04, 8.41, 38.22], [4.17, 6.9, 36.8], [5.04, 8.42, 34.51], [4.17, 6.9, 33.16], [5.04, 8.42, 31.82], [4.1, 6.97, 29.56], [5.02, 8.44, 28.1], [4.26, 6.81, 26.89], [4.17, 9.92, 39.48], [5.04, 11.44, 38.22], [4.17, 9.93, 36.8], [5.04, 11.45, 34.51], [4.17, 9.93, 33.16], [5.04, 11.45, 31.82], [4.1, 9.89, 29.51], [5.07, 11.44, 28.08], [4.2, 10.03, 26.84]], "relaxed_positions_A": [[0.77, 0.3, 6.6], [5.03, 1.7, 7.4], [3.69, 3.23, 7.45], [0.92, 3.27, 7.66], [4.73, 5.13, 8.0], [3.45, 0.83, 8.13], [0.85, 0.86, 9.16], [2.38, 2.66, 9.25], [1.12, 4.82, 9.82], [3.79, 4.35, 10.04], [4.97, 0.07, 10.58], [3.78, 1.61, 10.79], [1.25, 2.66, 11.24], [5.15, 4.04, 11.49], [0.95, 0.07, 12.07], [0.95, 5.47, 12.39], [2.62, 1.52, 12.78], [3.89, 3.5, 12.9], [1.35, 3.14, 13.85], [2.62, 5.12, 13.97], [4.28, 1.17, 14.36], [1.66, 0.51, 14.68], [0.0, 2.66, 15.15], [3.89, 3.97, 15.58], [1.35, 4.94, 15.9], [2.62, 0.2, 16.33], [0.95, 2.34, 16.79], [3.57, 1.68, 17.11], [2.62, 3.79, 17.51], [3.89, 5.76, 17.62], [1.35, 5.41, 18.58], [0.0, 1.33, 18.69], [4.28, 3.44, 19.09], [1.66, 2.78, 19.4], [0.02, 4.91, 19.88], [1.23, 0.15, 20.29], [3.94, 1.14, 20.62], [2.61, 2.44, 21.05], [0.95, 4.68, 21.57], [3.55, 3.92, 21.86], [5.21, 12.11, 22.24], [1.11, 2.03, 22.16], [3.93, 1.66, 23.4], [0.03, 3.57, 23.37], [4.36, 5.67, 23.71], [1.61, 5.16, 24.4], [2.96, 0.62, 24.73], [1.33, 2.31, 24.77], [3.39, 6.35, 6.6], [2.41, 7.75, 7.4], [1.07, 9.29, 7.45], [3.54, 9.33, 7.66], [2.11, 11.19, 8.0], [0.83, 6.88, 8.13], [3.47, 6.92, 9.16], [5.0, 8.72, 9.25], [3.74, 10.87, 9.82], [1.17, 10.41, 10.04], [2.35, 6.12, 10.58], [1.16, 7.67, 10.79], [3.87, 8.72, 11.24], [2.53, 10.09, 11.49], [3.57, 6.13, 12.07], [3.57, 11.52, 12.39], [0.0, 7.58, 12.78], [1.27, 9.55, 12.9], [3.97, 9.2, 13.85], [0.0, 11.17, 13.97], [1.66, 7.23, 14.36], [4.28, 6.57, 14.68], [2.62, 8.71, 15.15], [1.27, 10.03, 15.58], [3.97, 10.99, 15.9], [0.0, 6.25, 16.33], [3.57, 8.4, 16.79], [0.95, 7.74, 17.11], [0.0, 9.85, 17.51], [1.27, 11.82, 17.62], [3.97, 11.47, 18.58], [2.62, 7.38, 18.69], [1.66, 9.5, 19.09], [4.28, 8.83, 19.4], [2.6, 11.0, 19.84], [3.91, 6.22, 20.32], [1.38, 7.22, 20.64], [5.23, 8.49, 21.04], [3.57, 10.67, 21.47], [0.92, 9.98, 21.81], [2.66, 6.07, 22.26], [3.87, 8.04, 22.34], [1.3, 7.7, 23.3], [2.62, 9.66, 23.29], [1.69, 11.73, 23.67], [4.2, 11.1, 24.12], [0.29, 6.89, 24.69], [3.24, 8.6, 25.18], [1.58, 11.45, 39.47], [2.44, 0.85, 38.21], [1.57, 11.46, 36.79], [2.44, 0.86, 34.5], [1.57, 11.46, 33.16], [2.44, 0.86, 31.81], [1.43, 11.19, 29.53], [2.53, 0.66, 28.57], [1.75, 11.66, 26.91], [1.58, 2.36, 39.47], [2.44, 3.88, 38.21], [1.57, 2.38, 36.79], [2.44, 3.89, 34.5], [1.57, 2.37, 33.16], [2.44, 3.89, 31.81], [1.74, 2.36, 29.45], [2.41, 3.89, 28.11], [1.35, 2.5, 26.82], [4.19, 0.85, 39.47], [5.06, 2.37, 38.21], [4.19, 0.86, 36.79], [5.06, 2.37, 34.5], [4.19, 0.86, 33.16], [5.06, 2.38, 31.81], [4.41, 0.69, 29.57], [5.1, 2.4, 28.41], [3.99, 1.12, 26.98], [1.58, 5.39, 39.47], [2.44, 6.91, 38.21], [1.57, 5.4, 36.79], [2.44, 6.92, 34.5], [1.57, 5.4, 33.16], [2.44, 6.92, 31.81], [1.51, 5.42, 29.36], [2.4, 6.93, 28.03], [1.68, 5.4, 26.65], [4.19, 3.88, 39.47], [5.06, 5.4, 38.21], [4.19, 3.89, 36.79], [5.06, 5.4, 34.5], [4.19, 3.89, 33.16], [5.06, 5.4, 31.81], [4.2, 3.94, 29.6], [5.0, 5.42, 28.2], [4.12, 3.91, 26.88], [1.58, 8.42, 39.47], [2.44, 9.94, 38.21], [1.57, 8.43, 36.79], [2.44, 9.94, 34.5], [1.57, 8.43, 33.16], [2.44, 9.95, 31.81], [1.49, 8.33, 29.52], [2.41, 9.91, 27.96], [1.4, 8.41, 26.8], [4.19, 6.9, 39.47], [5.06, 8.42, 38.21], [4.19, 6.92, 36.79], [5.06, 8.43, 34.5], [4.19, 6.92, 33.16], [5.06, 8.43, 31.81], [4.06, 6.98, 29.54], [5.0, 8.47, 28.08], [4.28, 6.8, 26.87], [4.19, 9.93, 39.47], [5.06, 11.45, 38.21], [4.19, 9.95, 36.79], [5.06, 11.46, 34.5], [4.19, 9.95, 33.16], [5.06, 11.46, 31.81], [3.98, 9.83, 29.46], [5.08, 11.56, 27.9], [4.25, 10.11, 26.75]], "largest_force_eV_per_A": 0.073}, "run_times": ["structure search with the learned potential PET-MAD and D3 (168 atoms): 551 s on 16 vCPUs (AMD EPYC).", "r²SCAN+rVV10 potentials and edges of a bulk crystal in our DFT code (12 atoms): 9 s on 16 vCPUs (AMD EPYC).", "HSE06 band edges of a bulk crystal in our DFT code (12 atoms): 11 s on 16 vCPUs (AMD EPYC).", "r²SCAN+rVV10 relaxation of a slab in our DFT code, 5 runs (72 to 168 atoms): 48 to 2,413 s each on 16 vCPUs (Intel Xeon).", "r²SCAN+rVV10 single point of a slab in our DFT code, 2 runs (168 atoms): 252 to 314 s each on 60 vCPUs (Intel Xeon).", "r²SCAN+rVV10 single point of a slab in our DFT code, 3 runs (72 to 96 atoms): 92 to 162 s each on 16 vCPUs (AMD EPYC, Intel Xeon)."]}